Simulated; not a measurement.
{"series": "Wet etching by HO₂⁻, keeping its O–O bond, with 3 further water molecules: Si–NHSiH₃, with NH₂ or CH₃ on the centre", "what_changes": "the number of CH₃ groups on the centre", "about": "These values are gathered from the members' own records, and the series may have further members that aren't given here. A pair of members is compared in the methods that have both. The methods disagree on it if two put it in opposite orders, each by more than any stated margin, and it's otherwise too close to tell if one is within that margin. Signs are counted likewise. A percentage is null where the mean size is within the margin. Agreement between methods doesn't show that they're right.", "quantities": [{"quantity": "the free-energy barrier at 25 °C, in kJ/mol, as the largest rise from the separate reactants, their complex or an intermediate", "methods_and_checks": ["Each cluster is a free molecule, whose name gives the bond that breaks after a dash, or as atoms 1 and 2 of its SMILES, and one step's rate isn't a film's etch rate. The functionals' values are def2-TZVPD single points by PySCF 2.15.1, in SMD water unless another continuum is named, on B3LYP-D4's structures, which a learned potential proposed, and with B3LYP-D4's vibrations. Any CCSD(T) is Psi4 1.11's DLPNO, with MP2's correction to the basis limit and ωB97M-V's solvation. The separate reactants are the cluster alone, and the etchant with its waters, each at 1 mol/L but for water, which is pure. Every method's barrier is along the path whose top is the lowest found by ωB97M-V, though it may start from a minimum beside that path, and every method's highest free energy is on that same path, which needn't be the lowest by the other methods. These calculations missed their check against measurements. ωB97M-V's barriers are 13 kJ/mol (17%) off on average for molecules in water, and order 49 of 53 clearly different pairs rightly, but its differences are about as far off as the measured ones are large. Against films' etch rates it's 27 kJ/mol (30%) off for Si, Ge and their compounds, and 44 (54%) too low for metals' oxides. It orders only 24 of 35 clear pairs of films rightly, and wrongly makes nitride faster than silica in dilute HF, and Ge slower than Si in H₂O₂."], "members": [{"member": "Si(NH₂)₃–NHSiH₃", "note": "Associative.", "ωB97M-V": 76.1, "PBE0-D3(BJ)": 68.5, "r²SCAN-D4": 59.8, "LC-ωPBE-D3(BJ)": 76.0, "ωB97M-V in C-PCM": 81.2}, {"member": "Si(CH₃)(NH₂)₂–NHSiH₃", "note": "Associative.", "ωB97M-V": 80.1, "LC-ωPBE-D3(BJ)": 81.3, "ωB97M-V in C-PCM": 85.2}, {"member": "Si(CH₃)₂(NH₂)–NHSiH₃", "note": "Associative.", "ωB97M-V": 91.0, "PBE0-D3(BJ)": 88.8, "r²SCAN-D4": 78.0, "LC-ωPBE-D3(BJ)": 96.0, "ωB97M-V in C-PCM": 98.7}, {"member": "Si(CH₃)₃–NHSiH₃", "note": "Direct.", "ωB97M-V": 95.0, "PBE0-D3(BJ)": 97.9, "r²SCAN-D4": 86.1, "LC-ωPBE-D3(BJ)": 102.9, "ωB97M-V in C-PCM": 97.1}]}, {"quantity": "the path's highest free energy above the separate reactants at 25 °C, in kJ/mol", "methods_and_checks": ["Each cluster is a free molecule, whose name gives the bond that breaks after a dash, or as atoms 1 and 2 of its SMILES, and one step's rate isn't a film's etch rate. The functionals' values are def2-TZVPD single points by PySCF 2.15.1, in SMD water unless another continuum is named, on B3LYP-D4's structures, which a learned potential proposed, and with B3LYP-D4's vibrations. Any CCSD(T) is Psi4 1.11's DLPNO, with MP2's correction to the basis limit and ωB97M-V's solvation. The separate reactants are the cluster alone, and the etchant with its waters, each at 1 mol/L but for water, which is pure. Every method's barrier is along the path whose top is the lowest found by ωB97M-V, though it may start from a minimum beside that path, and every method's highest free energy is on that same path, which needn't be the lowest by the other methods. These calculations missed their check against measurements. ωB97M-V's barriers are 13 kJ/mol (17%) off on average for molecules in water, and order 49 of 53 clearly different pairs rightly, but its differences are about as far off as the measured ones are large. Against films' etch rates it's 27 kJ/mol (30%) off for Si, Ge and their compounds, and 44 (54%) too low for metals' oxides. It orders only 24 of 35 clear pairs of films rightly, and wrongly makes nitride faster than silica in dilute HF, and Ge slower than Si in H₂O₂."], "members": [{"member": "Si(NH₂)₃–NHSiH₃", "ωB97M-V": 76.1, "PBE0-D3(BJ)": 68.5, "r²SCAN-D4": 59.8, "LC-ωPBE-D3(BJ)": 76.0, "ωB97M-V in C-PCM": 81.2}, {"member": "Si(CH₃)(NH₂)₂–NHSiH₃", "ωB97M-V": 80.1, "LC-ωPBE-D3(BJ)": 81.3, "ωB97M-V in C-PCM": 85.2}, {"member": "Si(CH₃)₂(NH₂)–NHSiH₃", "ωB97M-V": 91.0, "PBE0-D3(BJ)": 88.8, "r²SCAN-D4": 78.0, "LC-ωPBE-D3(BJ)": 96.0, "ωB97M-V in C-PCM": 98.7}, {"member": "Si(CH₃)₃–NHSiH₃", "ωB97M-V": 95.0, "PBE0-D3(BJ)": 97.9, "r²SCAN-D4": 86.1, "LC-ωPBE-D3(BJ)": 102.9, "ωB97M-V in C-PCM": 97.1}]}]}